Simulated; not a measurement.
{"subject": "Diffusion of N as an interstitial along the coincidence interface of NiAl(110) with Ta-terminated WC-type TaN(0001)", "series": ["Interstitials diffusing along the coincidence interface of NiAl(110) with Ta-terminated WC-type TaN(0001), in which the moving element changes", "Diffusion of N as an interstitial along interfaces of NiAl (CsCl type), in which the liner or cap changes"], "method": "Plane-wave PAW r²SCAN, at a cutoff of 510 eV, with no spin–orbit coupling, zero-point energy, tunnelling or entropy. The periodic cell has 296 sites and one defect, 11.8 Å from its images. Its size is fixed, as are the atoms at its second interface, 12.5 Å away through the NiAl and 11.0 Å on the other side. The perfect crystal's cell has 128 sites, and meshes that are about as dense. A learned potential proposed the defect's forms and the hops between them, some of several atoms at once, from 4.5 Å into the NiAl, where heights are negative, to 1.0 Å beyond the interface. The guest wasn't tried on the sites of the TaN or inside that, where it may lie lower. An optimiser of ours then relaxed on r²SCAN's forces the forms that might be lowest, and the forms and saddles of the lowest routes, aiming at 0.03 eV/Å, on 3 k-points and with a Gaussian smearing of 0.25 eV. Those runs had no spin. Hops in which atoms pass from site to site in a ring round the cell, or that take an antisite about half its width from the rest of the defect, were left out. Each relaxed hop was traced from end to end, in steps that move no atom by more than about 1 Å, so a short one may have no points but its ends and its top. No frequencies were calculated. Each energy is a single point on 17 k-points, with a search for lower electronic states, extrapolated from a smearing of 0.15 eV. There the program solves a few k-points and interpolates to the rest, and the search's trials take a coarser mesh. The other methods are such single points on r²SCAN's deciding structures, on 17 k-points, scaled to their own volume of NiAl: PBEsol (480 eV, lengths × 0.9993) and RPBE (480 eV, lengths × 1.0186). Lengths, charges and moments are r²SCAN's. A route is a chain of hops that carries N on without end, at least partly along the named direction, and its migration barrier is its highest point over that defect's lowest form. Each migration barrier counts from the lowest state in its own cell, so where the interface binds the mover it can have a higher one than the crystal and still carry more.", "known_errors": "In random cases without a gap, a second search, twice as hard and on another potential, changed the easiest direction's value by 0.03 eV on average (2% of the mean value), and by over 0.1 eV in 4 of 32, and the other direction's by 0.02 eV on average (1% of the mean value), and by over 0.1 eV in 3 of 32. In tests, mostly of metals' grain boundaries, a new search in a cell of about twice the area changed the easiest direction's value by 0.15 eV on average (8% of the mean value), and by over 0.1 eV in 7 of 12, and the other direction's by 0.13 eV on average (6% of the mean value), and by over 0.1 eV in 3 of 11. One ordered boundary or interface at 0 K isn't a real one, which is more disordered and has many routes.", "lab_check": "This sort missed its lab check, of activation energies along wires' interfaces. Differences between liners or caps were off by 0.39 eV, or 128% of their measured size. Real liners and caps are often amorphous, and ours are crystals.", "clean_interface": {"method": "r²SCAN", "surface_cells_of_wire_and_partner": [13, 20], "angle_between_their_shortest_lattice_vectors_deg": 16.1, "wire_strain_percent": 0, "partner_principal_strains_percent": [1.5, -0.6], "wire_thickness_A": 12.5, "partner_thickness_A": 11.0, "wire_atoms_in_a_full_layer": 26, "wire_atoms_added_at_the_interface": 0, "wires_outer_layers": [{"atoms": 26, "spacing_from_the_partners_first_layer_A": 2.31}], "pairs_across_the_interface": {"Al-N": {"shortest_A": 3.79}, "Al-Ta": {"shortest_A": 2.63, "within_3.49_A": {"pairs_per_nm2": 24.5, "mean_A": 2.92}}, "Ni-N": {"shortest_A": 3.62}, "Ni-Ta": {"shortest_A": 2.47, "within_3.53_A": {"pairs_per_nm2": 26.5, "mean_A": 2.9}}}, "work_of_separation_J_m2": 4.13, "work_of_parting_one_layer_within_the_wire_J_m2": 3.11, "found_by": "learned potentials' searches over translations and the number of the wire's formula units, with the lowest forms relaxed in r²SCAN. The orientation and termination were chosen, and the interface was kept sharp."}, "in_the_perfect_crystal": [{"defect": "N as an interstitial", "searched": {"PET-MAD": {"starts": 23, "forms": 2, "paths": 15}, "r²SCAN": {"forms": 2, "paths": 1}}, "forms": [{"form": "A", "N": {"neighbours_A": {"Ni": [1.85, 1.85], "Al": [1.98, 1.98, 1.98, 1.98]}, "next_atom_beyond_those_A": 3.24, "Voronoi_volume_A3": 7.3, "Bader_charge_e": -2.29}, "over_the_lowest_form_eV": {"r²SCAN": 0.0}}, {"form": "B", "N": {"neighbours_A": {"Al": [1.79, 1.79], "Ni": [2.0, 2.0, 2.0, 2.01]}, "next_atom_beyond_those_A": 3.24, "Voronoi_volume_A3": 7.2}, "over_the_lowest_form_eV": {"r²SCAN": 0.16}}], "main_hops": [{"hop": 1, "between_forms": ["A", "B"], "atoms_that_move_A": [["N", 1.43]], "N_at_the_top": {"neighbours_A": {"Al": [1.81, 1.81], "Ni": [1.88, 1.88]}, "next_atom_beyond_those_A": 2.57, "Voronoi_volume_A3": 8.0, "Bader_charge_e": -1.93}, "top_over_its_two_ends_eV": {"r²SCAN": [0.54, 0.38]}, "top_over_the_lowest_form_eV": {"r²SCAN": 0.54}}], "lowest_route_in_any_direction": {"hops_in_a_repeat": 2, "repeat_A": 2.86, "highest_hop": 1, "migration_barrier_eV": {"r²SCAN": 0.54, "PBEsol": 0.51, "RPBE": 0.41}}}], "at_the_interface": [{"defect": "N as an interstitial", "searched": {"PET-MAD": {"starts": 224, "forms": 66, "paths": 291}, "r²SCAN": {"forms": 15, "paths": 14, "further_tops_looked_at": 12}}, "forms": [{"form": "A", "N": {"height_A": -0.07, "neighbours_A": {"Al": [1.9, 2.28], "Ni": [1.97], "Ta": [2.06, 2.1, 2.16]}, "next_atom_beyond_those_A": 2.68, "Voronoi_volume_A3": 9.4}, "over_the_lowest_form_eV": {"r²SCAN": 0.0}}, {"form": "B", "N": {"height_A": -0.09, "neighbours_A": {"Al": [1.92, 2.06], "Ni": [2.02], "Ta": [2.1, 2.11, 2.17]}, "next_atom_beyond_those_A": 2.7, "Voronoi_volume_A3": 9.0}, "over_the_lowest_form_eV": {"r²SCAN": 0.09}}, {"form": "C", "N": {"height_A": 0.02, "neighbours_A": {"Ni": [1.86], "Al": [1.93], "Ta": [2.05, 2.07, 2.07]}, "next_atom_beyond_those_A": 2.43, "Voronoi_volume_A3": 8.8}, "over_the_lowest_form_eV": {"r²SCAN": 0.38}}, {"form": "D", "N": {"height_A": -0.04, "neighbours_A": {"Ni": [1.89, 2.03], "Al": [1.96], "Ta": [2.05, 2.08, 2.17]}, "next_atom_beyond_those_A": 2.68, "Voronoi_volume_A3": 8.5}, "over_the_lowest_form_eV": {"r²SCAN": 0.39}}, {"form": "E", "N": {"height_A": 0.04, "neighbours_A": {"Ni": [1.84], "Al": [2.01], "Ta": [2.02, 2.04, 2.07]}, "next_atom_beyond_those_A": 2.63, "Voronoi_volume_A3": 9.2}, "over_the_lowest_form_eV": {"r²SCAN": 0.94}}, {"form": "F", "N": {"height_A": 0.16, "neighbours_A": {"Al": [1.88], "Ni": [1.97], "Ta": [2.0, 2.05, 2.07]}, "next_atom_beyond_those_A": 2.87, "Voronoi_volume_A3": 9.5}, "over_the_lowest_form_eV": {"r²SCAN": 1.04}}, {"form": "G", "N": {"height_A": 0.11, "neighbours_A": {"Ni": [1.89], "Ta": [2.02, 2.05, 2.17], "Al": [2.13]}, "next_atom_beyond_those_A": 2.49, "Voronoi_volume_A3": 9.7}, "over_the_lowest_form_eV": {"r²SCAN": 1.11}}, {"form": "H", "N": {"height_A": -0.08, "neighbours_A": {"Ni": [1.91, 2.02], "Al": [1.94], "Ta": [2.08, 2.09, 2.28]}, "next_atom_beyond_those_A": 3.03, "Voronoi_volume_A3": 8.7}, "over_the_lowest_form_eV": {"r²SCAN": 1.33}}, {"form": "I", "N": {"height_A": 0.21, "neighbours_A": {"Al": [1.85], "Ta": [1.98, 2.0, 2.16], "Ni": [2.07]}, "next_atom_beyond_those_A": 2.84, "Voronoi_volume_A3": 9.5}, "over_the_lowest_form_eV": {"r²SCAN": 1.75}}], "main_hops": [{"hop": 1, "between_forms": ["I", "C"], "atoms_that_move_A": [["N", 1.75]], "N_at_the_top": {"height_A": -0.02, "neighbours_A": {"Al": [1.85, 2.28], "Ta": [1.98, 2.17, 2.32], "Ni": [2.15]}, "next_atom_beyond_those_A": 2.55, "Voronoi_volume_A3": 9.3}, "top_over_its_two_ends_eV": {"r²SCAN": [0.08, 1.46]}, "top_over_the_lowest_form_eV": {"r²SCAN": 1.83}}, {"hop": 2, "between_forms": ["E", "F"], "atoms_that_move_A": [["N", 1.77]], "N_at_the_top": {"height_A": 0.02, "neighbours_A": {"Ni": [1.83], "Ta": [1.95, 2.0], "Al": [1.99]}, "next_atom_beyond_those_A": 2.67, "Voronoi_volume_A3": 9.7}, "top_over_its_two_ends_eV": {"r²SCAN": [0.97, 0.87]}, "top_over_the_lowest_form_eV": {"r²SCAN": 1.91}}, {"hop": 3, "between_forms": ["G", "D"], "atoms_that_move_A": [["N", 2.05]], "N_at_the_top": {"height_A": -0.07, "neighbours_A": {"Ni": [1.85], "Ta": [1.96, 2.07], "Al": [1.98]}, "next_atom_beyond_those_A": 2.5, "Voronoi_volume_A3": 9.9}, "top_over_its_two_ends_eV": {"r²SCAN": [0.81, 1.53]}, "top_over_the_lowest_form_eV": {"r²SCAN": 1.92}}, {"hop": 4, "between_forms": ["E", "H"], "atoms_that_move_A": [["N", 1.89]], "N_at_the_top": {"height_A": -0.01, "neighbours_A": {"Ni": [1.81], "Ta": [1.94, 2.02], "Al": [2.03]}, "next_atom_beyond_those_A": 2.64, "Voronoi_volume_A3": 9.7}, "top_over_its_two_ends_eV": {"r²SCAN": [1.0, 0.61]}, "top_over_the_lowest_form_eV": {"r²SCAN": 1.94}}], "lowest_route_along_[001]": {"hops_in_a_repeat": 14, "repeat_A": {"[001]": 8.59, "[1-10]": 8.1}, "highest_hop": 4, "migration_barrier_eV": {"r²SCAN": 1.94, "PBEsol": 1.91, "RPBE": 1.73}}, "lowest_route_along_[1-10]": {"hops_in_a_repeat": 14, "repeat_A": {"[001]": 8.59, "[1-10]": 8.1}, "highest_hop": 4, "migration_barrier_eV": {"r²SCAN": 1.94, "PBEsol": 1.91, "RPBE": 1.73}}}], "result": {"in the perfect crystal": {"migration_barrier_eV": {"r²SCAN": 0.54, "PBEsol": 0.51, "RPBE": 0.41}}, "along [001]": {"migration_barrier_eV": {"r²SCAN": 1.94, "PBEsol": 1.91, "RPBE": 1.73}}, "along [1-10]": {"migration_barrier_eV": {"r²SCAN": 1.94, "PBEsol": 1.91, "RPBE": 1.73}}, "segregation_energy_eV_negative_if_bound": {"r²SCAN": -2.81, "PBEsol": -2.79, "RPBE": -2.63}, "easiest_top_over_the_lowest_state_in_the_perfect_crystal_eV": {"r²SCAN": -0.87, "PBEsol": -0.88, "RPBE": -0.89}, "easiest_direction_less_the_perfect_crystal_eV": {"r²SCAN": 1.4, "PBEsol": 1.4, "RPBE": 1.33}, "agreement": "The methods agree on the sign. In r²SCAN, PBEsol and RPBE the migration barrier is higher along the interface. They span 0.07 eV, or 5% of the largest.", "with_the_segregation_energy_counted": {"about": "That difference plus the segregation energy is the change in the activation energy of the flux that this defect carries, while it's dilute and in equilibrium with the perfect crystal. A strongly bound one soon fills its sites, and then gains less. Another defect may carry more.", "easiest_direction_less_the_perfect_crystal_eV": {"r²SCAN": -1.41, "PBEsol": -1.39, "RPBE": -1.3}, "agreement": "The methods agree on the sign. In r²SCAN, PBEsol and RPBE that flux has a lower activation energy along the interface. They span 0.11 eV, or 8% of the largest."}, "log10_rates": {"about": "The common logarithm of (kT/h) exp(−E/kT), per second, with that migration barrier as E. The prefactor is assumed, and entropies and correlation are left out, so it may be off by a few powers of ten. It's for a defect that is already there.", "at_100_C": {"easiest direction": {"r²SCAN": -13.3, "PBEsol": -12.9, "RPBE": -10.5, "spread": 2.8}, "perfect crystal": {"r²SCAN": 5.6, "PBEsol": 6.0, "RPBE": 7.4, "spread": 1.8}}, "at_400_C": {"easiest direction": {"r²SCAN": -1.4, "PBEsol": -1.2, "RPBE": 0.2, "spread": 1.6}, "perfect crystal": {"r²SCAN": 9.1, "PBEsol": 9.3, "RPBE": 10.1, "spread": 1.0}}}}, "structures": {"of": "N as an interstitial, at the interface, relaxed in r²SCAN", "cell_A": [[-8.5906, 8.0993, 0.0], [-5.7271, -12.149, 0.0], [-0.0582, 0.4346, 23.472]], "interface_at_z_A": 11.74, "symbols": "Ni Al Ni Al Ni Al Ni Al Ni Al Ni Al Ni Al Ni Al Ni Al Ni Al Ni Al Ni Al Ni Al N N N N N N N N N N N N N N N N N N N N Ta Ta Ta Ta Ta Ta Ta Ta Ta Ta Ta Ta Ta Ta Ta Ta Ta Ta Ta Ta Ni Al Ni Al Ni Al Ni Al Ni Al Ni Al Ni Al Ni Al Ni Al Ni Al Ni Al Ni Al Ni Al Ni Al Ni Al Ni Al Ni Al Ni Al Ni Al Ni Al Ni Al Ni Al Ni Al Ni Al Ni Al Ni Al Ni Al Ni Al Ni Al Ni Al Ni Al Ni Al Ni Al Ni Al Ni Al Ni Al Ni Al Ni Al Ni Al Ni Al Ni Al Ni Al Ni Al Ni Al Ni Al Ni Al Ni Al Ni Al Ni Al Ni Al Ni Al Ni Al Ni Al Ni Al Ni Al Ni Al Ni Al Ni Al Ni Al Ni Al Ni Al Ni Al Ni Al Ni Al Ni Al Ta Ta Ta Ta Ta Ta Ta Ta Ta Ta Ta Ta Ta Ta Ta Ta Ta Ta Ta Ta N N N N N N N N N N N N N N N N N N N N Ta Ta Ta Ta Ta Ta Ta Ta Ta Ta Ta Ta Ta Ta Ta Ta Ta Ta Ta Ta N N N N N N N N N N N N N N N N N N N N Ta Ta Ta Ta Ta Ta Ta Ta Ta Ta Ta Ta Ta Ta Ta Ta Ta Ta Ta Ta N", "lowest_form_A": [[2.24, 0.24, 0.31], [3.98, 1.94, 0.38], [2.59, 3.9, 0.33], [3.86, 6.14, 0.37], [5.13, -3.79, 0.32], [6.63, -1.96, 0.76], [5.72, 0.19, 0.23], [6.76, 2.29, 0.41], [5.4, 4.26, 0.3], [6.88, 6.43, 0.41], [5.15, 8.22, 0.25], [6.65, 10.15, 0.38], [7.6, -4.04, 0.21], [9.5, -2.37, 0.36], [8.22, -0.26, 0.26], [9.32, 2.02, 0.49], [8.16, 4.39, 0.48], [9.72, 6.19, 0.52], [8.35, 8.36, 0.34], [3.87, -1.6, 0.38], [10.76, -0.13, 0.26], [12.14, 1.88, 0.44], [10.86, 3.87, 0.51], [12.32, 5.94, 0.4], [13.75, 3.96, 0.28], [9.38, -5.87, 0.36], [4.22, 6.55, 20.05], [7.08, 7.33, 20.07], [3.52, 3.7, 20.08], [6.37, 4.5, 20.1], [9.24, 5.31, 20.11], [2.79, 0.86, 20.07], [5.66, 1.66, 20.1], [8.54, 2.48, 20.09], [11.43, 3.31, 20.09], [7.81, 10.17, 20.08], [4.94, -1.16, 20.11], [7.82, -0.34, 20.09], [10.7, 0.48, 20.05], [4.97, 9.37, 20.08], [9.96, 8.14, 20.08], [7.13, -3.19, 20.1], [9.97, -2.36, 20.05], [12.12, 6.14, 20.08], [9.26, -5.2, 20.05], [5.68, 12.22, 20.07], [3.76, 8.17, 21.52], [6.63, 8.91, 21.55], [3.02, 5.34, 21.52], [5.82, 6.12, 21.52], [8.69, 6.94, 21.54], [2.3, 2.49, 21.53], [5.16, 3.28, 21.54], [8.04, 4.05, 21.6], [10.93, 4.97, 21.6], [1.61, -0.35, 21.52], [4.39, 0.44, 21.56], [7.35, 1.25, 21.55], [10.27, 2.1, 21.53], [13.14, 2.91, 21.53], [3.75, -2.44, 21.5], [6.64, -1.56, 21.6], [9.51, -0.69, 21.48], [5.93, -4.38, 21.54], [8.85, -3.58, 21.54], [8.06, -6.39, 21.52], [2.4, 2.08, 2.34], [3.9, 4.11, 2.37], [10.95, -2.04, 2.35], [12.36, 0.02, 2.37], [5.2, -1.92, 2.58], [6.76, 0.1, 2.46], [5.37, 2.13, 2.42], [6.73, 4.2, 2.45], [5.31, 6.18, 2.38], [6.73, 8.24, 2.38], [5.2, 10.17, 2.38], [0.92, 0.07, 2.35], [8.17, -2.01, 2.54], [9.53, 0.01, 2.41], [8.12, 2.14, 2.54], [9.53, 4.14, 2.52], [8.18, 6.21, 2.49], [9.58, 8.22, 2.45], [2.44, -1.88, 2.38], [3.89, 0.14, 2.39], [10.88, 2.06, 2.51], [12.37, 4.05, 2.42], [11.0, 6.12, 2.52], [6.63, -4.0, 2.48], [8.02, -6.05, 2.4], [9.52, -4.06, 2.39], [2.43, 4.11, 4.38], [3.84, 6.16, 4.4], [10.98, 0.1, 4.42], [12.42, 2.1, 4.45], [5.29, 0.09, 4.46], [6.72, 2.12, 4.5], [5.29, 4.14, 4.46], [6.71, 6.18, 4.47], [5.27, 8.19, 4.37], [6.7, 10.22, 4.4], [13.83, 4.12, 4.41], [0.95, 2.11, 4.38], [8.15, 0.06, 4.48], [9.54, 2.12, 4.53], [8.13, 4.16, 4.53], [9.57, 6.17, 4.53], [8.15, 8.19, 4.45], [3.8, -1.91, 4.51], [2.39, 0.12, 4.36], [3.86, 2.11, 4.39], [10.98, 4.12, 4.51], [6.68, -5.99, 4.48], [5.24, -3.94, 4.52], [6.7, -1.94, 4.52], [8.12, -3.96, 4.46], [9.6, -1.96, 4.47], [11.02, -1.91, 6.46], [3.86, 8.2, 6.43], [11.02, 2.13, 6.51], [12.44, 4.16, 6.47], [5.28, 2.12, 6.46], [6.7, 4.15, 6.53], [5.27, 6.18, 6.47], [6.74, 8.19, 6.44], [5.31, 10.22, 6.45], [0.95, 0.11, 6.38], [8.13, -5.94, 6.42], [9.59, -3.94, 6.43], [8.14, 2.15, 6.56], [9.59, 4.16, 6.56], [8.15, 6.16, 6.55], [9.56, 8.2, 6.54], [2.38, -1.9, 6.5], [3.84, 0.1, 6.44], [2.41, 2.11, 6.37], [3.85, 4.15, 6.43], [11.02, 6.2, 6.53], [6.7, -3.92, 6.52], [5.26, -1.91, 6.56], [6.73, 0.1, 6.51], [8.16, -1.93, 6.52], [9.56, 0.12, 6.47], [10.98, 0.16, 8.4], [12.52, 2.18, 8.49], [11.12, 4.2, 8.55], [6.76, -5.88, 8.54], [5.23, 4.14, 8.51], [6.67, 6.12, 8.55], [5.36, 8.19, 8.39], [6.72, 10.21, 8.54], [13.89, 4.2, 8.43], [0.94, 2.18, 8.38], [8.2, -3.84, 8.5], [9.62, -1.86, 8.5], [8.14, 4.16, 8.6], [9.64, 6.17, 8.59], [8.11, 8.12, 8.57], [3.78, -1.96, 8.55], [2.32, 0.12, 8.38], [3.88, 2.1, 8.41], [2.44, 4.12, 8.44], [3.82, 6.18, 8.47], [5.3, -3.9, 8.59], [6.73, -1.85, 8.58], [5.29, 0.11, 8.47], [6.71, 2.14, 8.55], [8.19, 0.16, 8.59], [9.63, 2.2, 8.56], [11.47, 2.28, 10.74], [12.57, 4.36, 10.56], [11.17, 6.31, 10.67], [6.86, -3.63, 10.57], [4.8, 6.18, 10.71], [6.7, 7.84, 10.58], [5.44, 10.09, 10.69], [0.89, 0.2, 10.45], [8.26, -5.64, 10.54], [9.8, -3.8, 10.49], [8.41, -1.73, 10.61], [9.67, 0.46, 10.57], [8.33, 5.96, 10.62], [9.6, 8.18, 10.59], [7.97, 10.06, 10.7], [3.73, 0.04, 10.29], [2.38, 2.13, 10.2], [3.82, 4.02, 10.53], [10.95, -1.64, 10.58], [3.9, 8.29, 10.21], [5.03, -1.85, 10.74], [6.65, 0.03, 10.57], [5.35, 2.07, 10.59], [6.55, 4.29, 10.58], [8.01, 2.28, 10.64], [9.71, 4.0, 10.58], [3.74, 8.15, 12.83], [6.63, 9.01, 12.96], [3.05, 5.34, 12.86], [5.98, 6.14, 12.88], [8.74, 6.96, 12.92], [2.28, 2.5, 12.84], [5.2, 3.33, 12.89], [8.04, 4.11, 12.9], [10.88, 4.9, 12.9], [1.6, -0.38, 12.96], [4.46, 0.48, 12.86], [7.32, 1.28, 12.89], [10.12, 2.06, 12.88], [13.04, 2.86, 12.9], [3.75, -2.38, 12.93], [6.62, -1.62, 12.88], [9.45, -0.82, 12.92], [5.81, -4.41, 12.92], [8.65, -3.6, 12.89], [7.99, -6.46, 12.86], [4.24, 6.53, 14.32], [7.1, 7.36, 14.39], [3.5, 3.7, 14.32], [6.39, 4.51, 14.36], [9.24, 5.32, 14.36], [2.8, 0.88, 14.35], [5.65, 1.68, 14.34], [8.51, 2.48, 14.36], [11.37, 3.28, 14.34], [7.82, 10.18, 14.4], [4.95, -1.16, 14.35], [7.8, -0.36, 14.34], [10.65, 0.45, 14.32], [4.94, 9.37, 14.35], [9.94, 8.16, 14.39], [7.06, -3.2, 14.37], [9.94, -2.39, 14.34], [12.08, 6.12, 14.36], [9.22, -5.23, 14.33], [5.65, 12.19, 14.36], [3.75, 8.15, 15.74], [6.61, 8.96, 15.8], [3.03, 5.32, 15.75], [5.9, 6.13, 15.77], [8.76, 6.94, 15.79], [2.31, 2.49, 15.76], [5.18, 3.29, 15.77], [8.04, 4.1, 15.78], [10.9, 4.91, 15.78], [1.6, -0.35, 15.79], [4.47, 0.46, 15.77], [7.32, 1.26, 15.77], [10.19, 2.07, 15.77], [13.05, 2.89, 15.78], [3.75, -2.37, 15.8], [6.61, -1.56, 15.78], [9.47, -0.76, 15.76], [5.89, -4.4, 15.79], [8.76, -3.6, 15.76], [8.04, -6.43, 15.76], [4.23, 6.53, 17.2], [7.09, 7.34, 17.23], [3.51, 3.7, 17.2], [6.38, 4.5, 17.22], [9.24, 5.31, 17.23], [2.8, 0.87, 17.21], [5.66, 1.67, 17.22], [8.52, 2.48, 17.22], [11.39, 3.3, 17.22], [7.81, 10.18, 17.23], [4.95, -1.16, 17.23], [7.8, -0.35, 17.22], [10.68, 0.46, 17.2], [4.94, 9.37, 17.21], [9.96, 8.15, 17.23], [7.09, -3.18, 17.22], [9.96, -2.38, 17.2], [12.1, 6.13, 17.22], [9.24, -5.21, 17.2], [5.66, 12.21, 17.22], [3.76, 8.16, 18.64], [6.62, 8.96, 18.66], [3.04, 5.32, 18.64], [5.9, 6.12, 18.66], [8.76, 6.93, 18.67], [2.33, 2.49, 18.65], [5.19, 3.29, 18.66], [8.05, 4.1, 18.68], [10.92, 4.92, 18.68], [1.61, -0.35, 18.66], [4.47, 0.46, 18.66], [7.33, 1.27, 18.67], [10.2, 2.09, 18.66], [13.07, 2.9, 18.66], [3.76, -2.38, 18.66], [6.62, -1.56, 18.68], [9.48, -0.75, 18.64], [5.9, -4.4, 18.67], [8.77, -3.58, 18.65], [8.05, -6.42, 18.65], [2.7, 0.86, 11.67]], "top_of_the_easiest_route_A": [[2.24, 0.24, 0.31], [3.98, 1.94, 0.38], [2.59, 3.9, 0.33], [3.86, 6.14, 0.37], [5.13, -3.79, 0.32], [6.63, -1.96, 0.76], [5.72, 0.19, 0.23], [6.76, 2.29, 0.41], [5.4, 4.26, 0.3], [6.88, 6.43, 0.41], [5.15, 8.22, 0.25], [6.65, 10.15, 0.38], [7.6, -4.04, 0.21], [9.5, -2.37, 0.36], [8.22, -0.26, 0.26], [9.32, 2.02, 0.49], [8.16, 4.39, 0.48], [9.72, 6.19, 0.52], [8.35, 8.36, 0.34], [3.87, -1.6, 0.38], [10.76, -0.13, 0.26], [12.14, 1.88, 0.44], [10.86, 3.87, 0.51], [12.32, 5.94, 0.4], [13.75, 3.96, 0.28], [9.38, -5.87, 0.36], [4.22, 6.55, 20.05], [7.08, 7.33, 20.07], [3.52, 3.7, 20.08], [6.37, 4.5, 20.1], [9.24, 5.31, 20.11], [2.79, 0.86, 20.07], [5.66, 1.66, 20.1], [8.54, 2.48, 20.09], [11.43, 3.31, 20.09], [7.81, 10.17, 20.08], [4.94, -1.16, 20.11], [7.82, -0.34, 20.09], [10.7, 0.48, 20.05], [4.97, 9.37, 20.08], [9.96, 8.14, 20.08], [7.13, -3.19, 20.1], [9.97, -2.36, 20.05], [12.12, 6.14, 20.08], [9.26, -5.2, 20.05], [5.68, 12.22, 20.07], [3.76, 8.17, 21.52], [6.63, 8.91, 21.55], [3.02, 5.34, 21.52], [5.82, 6.12, 21.52], [8.69, 6.94, 21.54], [2.3, 2.49, 21.53], [5.16, 3.28, 21.54], [8.04, 4.05, 21.6], [10.93, 4.97, 21.6], [1.61, -0.35, 21.52], [4.39, 0.44, 21.56], [7.35, 1.25, 21.55], [10.27, 2.1, 21.53], [13.14, 2.91, 21.53], [3.75, -2.44, 21.5], [6.64, -1.56, 21.6], [9.51, -0.69, 21.48], [5.93, -4.38, 21.54], [8.85, -3.58, 21.54], [8.06, -6.39, 21.52], [2.39, 2.07, 2.34], [3.89, 4.1, 2.37], [10.94, -2.06, 2.35], [12.36, -0.0, 2.36], [5.19, -1.95, 2.58], [6.73, 0.07, 2.47], [5.36, 2.11, 2.42], [6.72, 4.17, 2.45], [5.31, 6.16, 2.37], [6.73, 8.22, 2.37], [5.21, 10.15, 2.37], [0.92, 0.05, 2.35], [8.15, -2.03, 2.54], [9.51, -0.02, 2.41], [8.1, 2.1, 2.54], [9.52, 4.1, 2.51], [8.18, 6.18, 2.49], [9.57, 8.19, 2.45], [2.44, -1.9, 2.37], [3.88, 0.12, 2.4], [10.86, 2.03, 2.5], [12.37, 4.03, 2.42], [10.99, 6.08, 2.52], [6.62, -4.03, 2.47], [8.02, -6.08, 2.4], [9.51, -4.07, 2.4], [2.42, 4.08, 4.39], [3.84, 6.11, 4.38], [10.97, 0.06, 4.41], [12.42, 2.05, 4.42], [5.25, 0.03, 4.48], [6.68, 2.06, 4.51], [5.28, 4.1, 4.46], [6.7, 6.13, 4.46], [5.28, 8.15, 4.35], [6.7, 10.17, 4.39], [13.84, 4.08, 4.4], [0.95, 2.07, 4.39], [8.11, 0.01, 4.49], [9.52, 2.06, 4.52], [8.1, 4.1, 4.53], [9.55, 6.11, 4.53], [8.13, 8.12, 4.45], [3.78, -1.97, 4.52], [2.39, 0.07, 4.37], [3.84, 2.07, 4.4], [10.97, 4.07, 4.49], [6.68, -6.04, 4.48], [5.23, -4.0, 4.52], [6.68, -1.99, 4.53], [8.1, -4.01, 4.46], [9.58, -2.0, 4.47], [11.03, -1.97, 6.42], [3.88, 8.13, 6.38], [11.04, 2.04, 6.46], [12.43, 4.09, 6.43], [5.22, 2.02, 6.48], [6.67, 4.06, 6.53], [5.27, 6.09, 6.46], [6.72, 8.11, 6.43], [5.3, 10.15, 6.43], [0.95, 0.04, 6.39], [8.14, -6.01, 6.43], [9.58, -4.0, 6.43], [8.1, 2.05, 6.54], [9.57, 4.07, 6.53], [8.11, 6.06, 6.55], [9.53, 8.12, 6.55], [2.36, -1.99, 6.51], [3.79, 0.01, 6.47], [2.4, 2.05, 6.41], [3.83, 4.07, 6.44], [10.99, 6.12, 6.52], [6.69, -4.0, 6.51], [5.22, -2.01, 6.57], [6.66, 0.02, 6.53], [8.13, -1.97, 6.54], [9.55, 0.04, 6.45], [11.05, 0.02, 8.33], [12.5, 2.07, 8.47], [11.11, 4.1, 8.49], [6.73, -5.97, 8.51], [5.19, 3.99, 8.54], [6.66, 6.0, 8.57], [5.34, 8.08, 8.37], [6.66, 10.09, 8.54], [13.85, 4.11, 8.39], [0.96, 2.07, 8.43], [8.2, -3.96, 8.48], [9.62, -1.97, 8.48], [8.12, 4.04, 8.58], [9.61, 6.08, 8.58], [8.07, 8.02, 8.58], [3.74, -2.07, 8.57], [2.29, -0.01, 8.43], [3.77, 1.97, 8.5], [2.44, 4.05, 8.45], [3.83, 6.05, 8.45], [5.28, -4.0, 8.57], [6.71, -1.95, 8.57], [5.14, -0.04, 8.57], [6.6, 1.98, 8.51], [8.18, 0.04, 8.53], [9.67, 2.07, 8.47], [11.36, 2.17, 10.68], [12.47, 4.27, 10.53], [11.16, 6.28, 10.66], [6.88, -3.75, 10.55], [4.83, 5.99, 10.71], [6.66, 7.75, 10.6], [5.32, 9.91, 10.71], [0.73, -0.02, 10.43], [8.2, -5.78, 10.46], [9.75, -3.98, 10.48], [8.4, -1.86, 10.59], [9.78, 0.24, 10.48], [8.32, 5.89, 10.64], [9.58, 8.13, 10.57], [7.87, 9.96, 10.71], [3.53, -0.22, 10.52], [2.29, 1.8, 10.46], [3.76, 3.86, 10.56], [10.96, -1.84, 10.56], [3.88, 8.11, 10.19], [5.15, -1.97, 10.68], [6.65, -0.07, 10.55], [5.06, 1.83, 10.64], [6.6, 4.13, 10.55], [8.14, 1.89, 10.28], [9.69, 3.95, 10.51], [3.72, 8.17, 12.82], [6.62, 9.03, 12.96], [3.04, 5.33, 12.86], [5.96, 6.16, 12.9], [8.72, 7.02, 12.92], [2.32, 2.54, 12.83], [5.18, 3.35, 12.92], [8.03, 4.25, 13.0], [10.87, 4.91, 12.88], [1.66, -0.34, 12.88], [4.53, 0.49, 12.9], [7.28, 1.23, 12.9], [10.12, 2.05, 12.87], [13.05, 2.87, 12.89], [3.75, -2.35, 12.9], [6.62, -1.64, 12.88], [9.43, -0.81, 12.91], [5.81, -4.41, 12.91], [8.68, -3.6, 12.89], [8.01, -6.48, 12.82], [4.24, 6.54, 14.32], [7.09, 7.38, 14.39], [3.53, 3.71, 14.33], [6.39, 4.53, 14.4], [9.26, 5.35, 14.4], [2.82, 0.89, 14.33], [5.67, 1.69, 14.37], [8.52, 2.5, 14.39], [11.37, 3.28, 14.33], [7.82, 10.2, 14.37], [4.96, -1.16, 14.35], [7.8, -0.37, 14.36], [10.65, 0.47, 14.32], [4.94, 9.38, 14.34], [9.94, 8.18, 14.38], [7.07, -3.2, 14.37], [9.95, -2.39, 14.34], [12.09, 6.12, 14.33], [9.23, -5.22, 14.32], [5.66, 12.2, 14.33], [3.75, 8.16, 15.74], [6.61, 8.98, 15.79], [3.04, 5.33, 15.75], [5.9, 6.15, 15.78], [8.77, 6.96, 15.8], [2.32, 2.49, 15.75], [5.19, 3.31, 15.79], [8.05, 4.12, 15.82], [10.92, 4.92, 15.78], [1.61, -0.33, 15.76], [4.47, 0.47, 15.78], [7.33, 1.27, 15.79], [10.19, 2.08, 15.77], [13.05, 2.9, 15.76], [3.76, -2.36, 15.79], [6.61, -1.56, 15.78], [9.48, -0.76, 15.76], [5.9, -4.4, 15.78], [8.76, -3.6, 15.76], [8.05, -6.42, 15.75], [4.23, 6.54, 17.2], [7.1, 7.35, 17.23], [3.52, 3.7, 17.2], [6.38, 4.51, 17.24], [9.25, 5.32, 17.24], [2.8, 0.87, 17.21], [5.67, 1.68, 17.23], [8.53, 2.48, 17.23], [11.39, 3.3, 17.22], [7.81, 10.19, 17.22], [4.95, -1.16, 17.23], [7.81, -0.35, 17.22], [10.68, 0.47, 17.2], [4.94, 9.38, 17.21], [9.96, 8.16, 17.23], [7.1, -3.18, 17.22], [9.96, -2.37, 17.2], [12.11, 6.13, 17.21], [9.25, -5.21, 17.2], [5.67, 12.21, 17.2], [3.76, 8.17, 18.64], [6.62, 8.97, 18.66], [3.04, 5.33, 18.64], [5.9, 6.13, 18.66], [8.77, 6.93, 18.68], [2.33, 2.49, 18.64], [5.19, 3.29, 18.67], [8.06, 4.1, 18.69], [10.92, 4.92, 18.68], [1.61, -0.35, 18.65], [4.47, 0.46, 18.67], [7.33, 1.27, 18.67], [10.21, 2.09, 18.66], [13.07, 2.9, 18.65], [3.76, -2.38, 18.66], [6.62, -1.56, 18.68], [9.48, -0.75, 18.64], [5.91, -4.4, 18.66], [8.77, -3.58, 18.65], [8.06, -6.42, 18.64], [7.64, 2.84, 11.73]]}, "run_times": ["search for forms and paths on the learned potential PET-MAD (297 atoms): 11,992 s on 16 vCPUs (AMD EPYC).", "r²SCAN relaxations of forms, paths and saddles in the DFT code, 16 runs (297 atoms): 38 to 164 s each on one H100.", "force constants on the learned potential PET-MAD, from which DFT's optimiser starts, 13 runs (297 atoms): 130 to 377 s each on 8 vCPUs (AMD EPYC, Intel Xeon).", "search for forms and paths on the learned potential PET-MAD, 10 runs (129 to 297 atoms): 2 to 862 s each on 8 vCPUs (AMD EPYC, Intel Xeon).", "r²SCAN single point, with a search for lower electronic states, in the DFT code, 13 runs (297 atoms): 93 to 126 s each on one H100.", "PBEsol stresses of the perfect crystal, for its lattice, in the DFT code (2 atoms): 5 s on 16 vCPUs (AMD EPYC).", "PBEsol single point, with a search for lower electronic states, in the DFT code, 3 runs (297 atoms): 44 to 45 s each on one H100.", "RPBE stresses of the perfect crystal, for its lattice, in the DFT code (2 atoms): 7 s on 16 vCPUs (AMD EPYC).", "RPBE single point, with a search for lower electronic states, in the DFT code, 4 runs (129 to 297 atoms): 33 to 47 s each on one H100.", "r²SCAN single point, with a search for lower electronic states, in the DFT code, 2 runs (128 to 296 atoms): 31 to 91 s each on one H200.", "PBEsol single point, with a search for lower electronic states, in the DFT code, 2 runs (128 to 296 atoms): 17 to 43 s each on one H200.", "RPBE single point, with a search for lower electronic states, in the DFT code, 2 runs (128 to 296 atoms): 22 to 45 s each on one H200.", "r²SCAN relaxations of forms, paths and saddles in the DFT code, 3 runs (129 atoms): 172 to 382 s each on 8 vCPUs (AMD EPYC, Intel Xeon).", "r²SCAN single point, with a search for lower electronic states, in the DFT code, 3 runs (129 atoms): 257 to 319 s each on 16 vCPUs (AMD EPYC).", "PBEsol single point, with a search for lower electronic states, in the DFT code, 2 runs (129 atoms): 129 to 267 s each on 16 vCPUs (Intel Xeon).", "RPBE single point, with a search for lower electronic states, in the DFT code (129 atoms): 179 s on 16 vCPUs (Intel Xeon)."]}